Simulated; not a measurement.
{"series": "Wet etching by H₃O⁺ (hydrolysis), with 3 further water molecules: M(OH)₂(H₂O)–PH₂", "what_changes": "the element M", "about": "These values are gathered from the members' own records, and the series may have further members that aren't given here. A pair of members is compared in the methods that have both. The methods disagree on it if two put it in opposite orders, each by more than any stated margin, and it's otherwise too close to tell if one is within that margin. Signs are counted likewise. A percentage is null where the mean size is within the margin. Agreement between methods doesn't show that they're right.", "quantities": [{"quantity": "the free-energy barrier at 25 °C, in kJ/mol, as the largest rise from the separate reactants, their complex or an intermediate", "methods_and_checks": ["Each cluster is a free molecule, whose name gives the bond that breaks after a dash, or as atoms 1 and 2 of its SMILES, and one step's rate isn't a film's etch rate. The functionals' values are def2-TZVPD single points by PySCF 2.15.1, in SMD water unless another continuum is named, on B3LYP-D4's structures, which a learned potential proposed, and with B3LYP-D4's vibrations. Any CCSD(T) is Psi4 1.11's DLPNO, with MP2's correction to the basis limit and ωB97M-V's solvation. The separate reactants are the cluster alone, and the etchant with its waters, each at 1 mol/L but for water, which is pure. Every method's barrier is along the path whose top is the lowest found by ωB97M-V, though it may start from a minimum beside that path, and every method's highest free energy is on that same path, which needn't be the lowest by the other methods. These calculations missed their check against measurements. ωB97M-V's barriers are 13 kJ/mol (17%) off on average for molecules in water, and order 49 of 53 clearly different pairs rightly, but its differences are about as far off as the measured ones are large. Against films' etch rates it's 27 kJ/mol (30%) off for Si, Ge and their compounds, and 44 (54%) too low for metals' oxides. It orders only 24 of 35 clear pairs of films rightly, and wrongly makes nitride faster than silica in dilute HF, and Ge slower than Si in H₂O₂.", "A metal starts with at most four neighbours here, fewer than it has in many solids, and so may react far more easily than its film. Its levels include its uptake of water, which is taken to be fast, so they aren't like for like with a nonmetal's. It can take up only the case's own few waters, which it shares with any second metal, so it may still have too few.", "Water's own path also runs in such a bath, so a barrier above water's doesn't mean that this etchant slows the step."], "members": [{"member": "Al(OH)₂(H₂O)–PH₂", "note": "Hydrolysis.", "ωB97M-V": 40.9, "PBE0-D3(BJ)": 31.3, "r²SCAN-D4": 28.2, "LC-ωPBE-D3(BJ)": 30.8, "CCSD(T)": 40.4, "ωB97M-V in C-PCM": 39.1}, {"member": "Ga(OH)₂(H₂O)–PH₂", "note": "Hydrolysis.", "ωB97M-V": 67.5, "PBE0-D3(BJ)": 54.7, "r²SCAN-D4": 51.8, "LC-ωPBE-D3(BJ)": 51.1, "CCSD(T)": 67.1, "ωB97M-V in C-PCM": 66.0}, {"member": "In(OH)₂(H₂O)–PH₂", "note": "Hydrolysis.", "ωB97M-V": 90.9, "PBE0-D3(BJ)": 76.5, "r²SCAN-D4": 74.7, "LC-ωPBE-D3(BJ)": 69.1, "CCSD(T)": 90.6, "ωB97M-V in C-PCM": 89.5}], "agreement": {"margin": 4.0, "all methods": {"on_each_member's_sign": {"agree": 3, "disagree": 0}, "on_each_pair's_order": {"agree": 3, "disagree": 0}}, "PBE0-D3(BJ) against ωB97M-V": {"on_each_member's_sign": {"agree": 3, "disagree": 0}, "on_each_pair's_order": {"agree": 3, "disagree": 0}, "mean_difference": -12.3, "mean_absolute_difference_as_percent_of_the_mean_size": 18.5, "mean_absolute_difference_in_changes_between_members_as_percent_of_their_mean_size": 9.6}, "r²SCAN-D4 against ωB97M-V": {"on_each_member's_sign": {"agree": 3, "disagree": 0}, "on_each_pair's_order": {"agree": 3, "disagree": 0}, "mean_difference": -14.9, "mean_absolute_difference_as_percent_of_the_mean_size": 22.4, "mean_absolute_difference_in_changes_between_members_as_percent_of_their_mean_size": 7.0}, "LC-ωPBE-D3(BJ) against ωB97M-V": {"on_each_member's_sign": {"agree": 3, "disagree": 0}, "on_each_pair's_order": {"agree": 3, "disagree": 0}, "mean_difference": -16.1, "mean_absolute_difference_as_percent_of_the_mean_size": 24.2, "mean_absolute_difference_in_changes_between_members_as_percent_of_their_mean_size": 23.4}, "CCSD(T) against ωB97M-V": {"on_each_member's_sign": {"agree": 3, "disagree": 0}, "on_each_pair's_order": {"agree": 3, "disagree": 0}, "mean_difference": -0.4, "mean_absolute_difference_as_percent_of_the_mean_size": 0.6, "mean_absolute_difference_in_changes_between_members_as_percent_of_their_mean_size": 0.4}, "ωB97M-V in C-PCM against ωB97M-V": {"on_each_member's_sign": {"agree": 3, "disagree": 0}, "on_each_pair's_order": {"agree": 3, "disagree": 0}, "mean_difference": -1.57, "mean_absolute_difference_as_percent_of_the_mean_size": 2.4, "mean_absolute_difference_in_changes_between_members_as_percent_of_their_mean_size": 0.8}}}, {"quantity": "the path's highest free energy above the separate reactants at 25 °C, in kJ/mol", "methods_and_checks": ["Each cluster is a free molecule, whose name gives the bond that breaks after a dash, or as atoms 1 and 2 of its SMILES, and one step's rate isn't a film's etch rate. The functionals' values are def2-TZVPD single points by PySCF 2.15.1, in SMD water unless another continuum is named, on B3LYP-D4's structures, which a learned potential proposed, and with B3LYP-D4's vibrations. Any CCSD(T) is Psi4 1.11's DLPNO, with MP2's correction to the basis limit and ωB97M-V's solvation. The separate reactants are the cluster alone, and the etchant with its waters, each at 1 mol/L but for water, which is pure. Every method's barrier is along the path whose top is the lowest found by ωB97M-V, though it may start from a minimum beside that path, and every method's highest free energy is on that same path, which needn't be the lowest by the other methods. These calculations missed their check against measurements. ωB97M-V's barriers are 13 kJ/mol (17%) off on average for molecules in water, and order 49 of 53 clearly different pairs rightly, but its differences are about as far off as the measured ones are large. Against films' etch rates it's 27 kJ/mol (30%) off for Si, Ge and their compounds, and 44 (54%) too low for metals' oxides. It orders only 24 of 35 clear pairs of films rightly, and wrongly makes nitride faster than silica in dilute HF, and Ge slower than Si in H₂O₂.", "A metal starts with at most four neighbours here, fewer than it has in many solids, and so may react far more easily than its film. Its levels include its uptake of water, which is taken to be fast, so they aren't like for like with a nonmetal's. It can take up only the case's own few waters, which it shares with any second metal, so it may still have too few.", "Water's own path also runs in such a bath, so a barrier above water's doesn't mean that this etchant slows the step."], "members": [{"member": "Al(OH)₂(H₂O)–PH₂", "ωB97M-V": 33.3, "PBE0-D3(BJ)": 13.9, "r²SCAN-D4": 10.3, "LC-ωPBE-D3(BJ)": 24.1, "CCSD(T)": 35.9, "ωB97M-V in C-PCM": 24.0}, {"member": "Ga(OH)₂(H₂O)–PH₂", "ωB97M-V": 53.6, "PBE0-D3(BJ)": 34.6, "r²SCAN-D4": 31.9, "LC-ωPBE-D3(BJ)": 41.1, "CCSD(T)": 57.5, "ωB97M-V in C-PCM": 44.6}, {"member": "In(OH)₂(H₂O)–PH₂", "ωB97M-V": 52.2, "PBE0-D3(BJ)": 40.8, "r²SCAN-D4": 32.6, "LC-ωPBE-D3(BJ)": 39.6, "CCSD(T)": 58.4, "ωB97M-V in C-PCM": 38.5}], "agreement": {"margin": 4.0, "all methods": {"on_each_member's_sign": {"agree": 3, "disagree": 0}, "on_each_pair's_order": {"agree": 2, "disagree": 1}}, "PBE0-D3(BJ) against ωB97M-V": {"on_each_member's_sign": {"agree": 3, "disagree": 0}, "on_each_pair's_order": {"agree": 2, "disagree": 0, "too_close_to_tell": 1}, "mean_difference": -16.6, "mean_absolute_difference_as_percent_of_the_mean_size": 35.8, "mean_absolute_difference_in_changes_between_members_as_percent_of_their_mean_size": 39.4}, "r²SCAN-D4 against ωB97M-V": {"on_each_member's_sign": {"agree": 3, "disagree": 0}, "on_each_pair's_order": {"agree": 2, "disagree": 0, "too_close_to_tell": 1}, "mean_difference": -21.4, "mean_absolute_difference_as_percent_of_the_mean_size": 46.2, "mean_absolute_difference_in_changes_between_members_as_percent_of_their_mean_size": 16.7}, "LC-ωPBE-D3(BJ) against ωB97M-V": {"on_each_member's_sign": {"agree": 3, "disagree": 0}, "on_each_pair's_order": {"agree": 2, "disagree": 0, "too_close_to_tell": 1}, "mean_difference": -11.4, "mean_absolute_difference_as_percent_of_the_mean_size": 24.7, "mean_absolute_difference_in_changes_between_members_as_percent_of_their_mean_size": 16.7}, "CCSD(T) against ωB97M-V": {"on_each_member's_sign": {"agree": 3, "disagree": 0}, "on_each_pair's_order": {"agree": 2, "disagree": 0, "too_close_to_tell": 1}, "mean_difference": 4.23, "mean_absolute_difference_as_percent_of_the_mean_size": 9.1, "mean_absolute_difference_in_changes_between_members_as_percent_of_their_mean_size": 17.7}, "ωB97M-V in C-PCM against ωB97M-V": {"on_each_member's_sign": {"agree": 3, "disagree": 0}, "on_each_pair's_order": {"agree": 2, "disagree": 0, "too_close_to_tell": 1}, "mean_difference": -10.7, "mean_absolute_difference_as_percent_of_the_mean_size": 23.0, "mean_absolute_difference_in_changes_between_members_as_percent_of_their_mean_size": 23.2}}}]}